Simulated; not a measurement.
{"material": "Fm-3m Rh(100) on Cmcm Ta₃N₅(110)", "family": "metals on semiconductors and insulators", "design": {"substrate": "Ta3N5", "film": "Rh", "fit": 1}, "method": "One abrupt interface between two stoichiometric slabs in vacuum, at 0 K, with the film strained to the substrate. Indices are on the axes of each space group's standard setting. Each crystal was relaxed beforehand in r²SCAN+rVV10 in VASP. The learned potential PET-MAD ranked its faces and endings, and with D3 chose the arrangement, and but for magnetic metals and some other magnets set the film's thinning and inner displacements and each slab's far face, which DFT holds as they are. r²SCAN+rVV10 in our DFT code (PAW, 480 eV, dipole correction) relaxed up to 6 Å on each side of the interface, and the same atoms of each slab alone, for up to three pairs of endings. The values are those of the pair with the highest work of separation less the cost of its two cuts, which is the potential's less what the bare slabs gain in DFT. Band edges are those of the unstrained bulk crystals in HSE06, plus any spin–orbit shift from r²SCAN in VASP, lined up by the atoms' potentials in each slab's middle, and followed to the interface along any field there.", "check_against_measurements": {"summary": "The barriers were compared with published measurements on 249 pairs, whatever face was measured and with a pair's two barriers related by its measured gap, and were 0.45 eV off for electrons and 0.53 for holes (root mean square), with the largest misses on wide gaps. Their differences between two substrates under one metal beat predicting none, though for electrons only narrowly without the gaps of over 5 eV, but those between two metals on one substrate didn't: they were 0.44 eV off against 0.38, though 70% of those measured at 0.2 eV or more had the right sign. The works were compared with those of 62 pairs, mostly from liquid drops on ceramics or glass and then raised by 28% (the median by which the solid metals' calculated surface energies exceed their liquids' measured surface tensions), and were 0.76 J/m² too high on average, most of all on nitrides, SiC and diamond, and their differences were worse than predicting none (1.04 against 0.54 J/m²). The dipole is unchecked. Where two metals' barriers were calculated to differ by 0.65 eV or more, the measured difference was typically a third of that, so a ranking of metals is the calculation's, and may not hold in real contacts. The 25 electron barriers that were calculated at 0.6 eV or less, with 1.5 eV or more for holes, were 0.5 eV too low on average. About a fifth of the library was added after this comparison: most of its magnets, ordered alloys and semimetals, every crystal of over 24 atoms, and those with Pr, Nd or a noble gas. Eleven electron barriers with those metals, seven of them Cr's, were then 0.77 eV off, or 0.43 without Cr on BN, which was 2.2 eV too low. Three more were stopped unfinished.", "properties": {"electron barrier": {"bar": "missed, with an error in a change of substrate of 0.63 eV, against a bar of 0.40 and 1.31 for predicting no change", "least_change_taken_as_resolved": "0.65 eV"}, "hole barrier": {"bar": "missed, with an error in a change of substrate of 0.80 eV, against a bar of 0.40 and 1.71 for predicting no change", "least_change_taken_as_resolved": "0.8 eV"}}, "failed": {"a barrier's change between two metals on one substrate": "an error of 0.44 eV, against a bar of 0.40 and 0.38 for predicting no change", "work of separation": "an error in a change of 1.04 J/m², against a bar of 0.45 and 0.54 for predicting no change"}}, "known_limit": "Against measurements of liquid metals on crystals with a gap, this method's works of separation did worse than predicting no change. They are those of ideal, clean faces, and can be many times the measured ones, above all on diamond, SiC and nitrides. Our DFT code often warns that a k-mesh, which is shifted off Γ, lacks the crystal's symmetry. For 107 bulk crystals with that warning, the HSE06 gaps were within 0.1 eV of VASP's. Its effect on the slabs is untested.", "warnings": ["Nothing tests how far the two crystals would react in time, or whether this interface could be grown. Other faces, endings or oxygen contents can give very different values."], "substrate": {"formula": "Ta3N5", "space_group": "Cmcm", "lattice_lengths_A": [3.874, 10.24, 10.272], "face": "(110)", "cells_in_the_ending": 1, "outer_planes_before_relaxing": "N₃, Ta₃ at 0.6 Å, N₂ at 0.9 Å, N₂ at 1.3 Å", "on_the_relaxed_bare_face": "each element's outermost atom lies at a depth of 0.0 Å for N and 0.5 Å for Ta", "hse06_gap_eV": 2.24, "r2scan_rvv10_gap_without_spin_orbit_coupling_eV": 1.58, "spin_orbit_coupling_included": true, "bare_ionisation_energy_eV": 6.24, "bare_electron_affinity_eV": 4.01}, "film": {"formula": "Rh", "space_group": "Fm-3m", "lattice_lengths_A": [3.795, 3.795, 3.795], "face": "(100)", "cells_in_the_ending": 1, "outer_planes_before_relaxing": "Rh, Rh at 1.9 Å", "note": "The lattice lengths are the unstrained crystal's, and the bare levels the strained film's.", "bare_work_function_eV": 5.19}, "fit": "8 cells of Rh(100) on 1 of Ta₃N₅(110), with [011] along [1-10], in 56.2 Å² and 168 atoms; the film is strained by +2.0% and −4.3% in the plane and +1.0% along its normal", "values": {"electron_barrier_eV": 0.72, "hole_barrier_eV": 1.51, "work_of_separation_J_per_m2": 2.52, "shortest_distance_across_A": 1.94, "interface_dipole_eV": 0.46}, "standard_errors": {}, "definitions": {"electron_barrier_eV": "The substrate's conduction edge less the Fermi level.", "hole_barrier_eV": "The Fermi level less the substrate's valence edge.", "work_of_separation_J_per_m2": "The energy to part the interface into two relaxed slabs, with the film still strained.", "shortest_distance_across_A": "The shortest distance between an atom of the substrate and one of the film.", "interface_dipole_eV": "How far joining raises the film's levels against the substrate's, from where a common vacuum level puts them."}, "search": ["the learned potential PET-MAD, with D3's dispersion, relaxed 32 placings, and has a work of separation of 2.54 J/m² for this one", "Ta₃N₅ ends, before relaxing and in one cell of its face, in N₃, Ta₃ at 0.6 Å, N₂ at 0.9 Å, N₂ at 1.3 Å"], "other_endings": [], "bonding": "shortest distance across 1.94 Å (Rh–N, the film's atom first); contacts within 1.17 times their covalent radii and 0.7 Å of both atoms' shortest: Rh–N 10.7 per nm² at 1.94–2.24 Å, Rh–Ta 10.7 per nm² at 2.54–2.86 Å", "structure": {"cell_A": [[5.474, 0.0, 0.0], [0.0, 10.272, 0.0], [0.0, 0.0, 50.4]], "symbols": "N N N Ta Ta Ta N N N N Ta Ta Ta N N N N N N Ta Ta Ta N N N N Ta Ta Ta N N N N N N Ta Ta Ta N N N N Ta Ta Ta N N N N N N Ta Ta Ta N N N N Ta Ta Ta N N N N N N Ta Ta Ta N N N N Ta Ta Ta N N N N N N Ta Ta Ta N N N N Ta Ta Ta N N N N N N Ta Ta Ta N N N N Ta Ta Ta N N N Rh Rh Rh Rh Rh Rh Rh Rh Rh Rh Rh Rh Rh Rh Rh Rh Rh Rh Rh Rh Rh Rh Rh Rh Rh Rh Rh Rh Rh Rh Rh Rh Rh Rh Rh Rh Rh Rh Rh Rh Rh Rh Rh Rh Rh Rh Rh Rh Rh Rh Rh Rh Rh Rh Rh Rh", "substrate_atoms": 112, "positions_from_the_learned_potential_A": [[0.02, 9.51, 6.71], [0.02, 5.9, 6.71], [0.72, 2.57, 7.01], [0.86, 7.7, 7.24], [1.36, 4.5, 7.43], [1.37, 0.64, 7.43], [2.43, 9.01, 7.55], [2.42, 6.4, 7.55], [3.3, 1.21, 7.91], [3.3, 3.93, 7.91], [4.07, 5.76, 8.19], [4.07, 9.65, 8.19], [4.64, 2.57, 8.46], [5.16, 7.7, 8.74], [0.37, 0.75, 9.0], [0.37, 4.38, 9.0], [3.91, 9.51, 10.3], [3.91, 5.9, 10.3], [4.57, 2.57, 10.56], [4.96, 7.7, 10.76], [0.09, 4.53, 10.99], [0.09, 0.61, 10.99], [0.92, 9.05, 11.34], [0.92, 6.36, 11.34], [1.83, 1.22, 11.61], [1.83, 3.91, 11.61], [2.66, 5.75, 11.92], [2.66, 9.66, 11.92], [3.27, 2.57, 12.15], [3.65, 7.7, 12.3], [4.33, 0.76, 12.56], [4.33, 4.38, 12.56], [2.53, 9.52, 13.95], [2.53, 5.89, 13.95], [3.21, 2.57, 14.2], [3.6, 7.7, 14.35], [4.2, 4.52, 14.58], [4.2, 0.62, 14.58], [5.03, 9.05, 14.89], [5.03, 6.36, 14.89], [0.46, 1.22, 15.23], [0.46, 3.91, 15.23], [1.29, 5.75, 15.55], [1.29, 9.66, 15.55], [1.89, 2.57, 15.78], [2.28, 7.7, 15.92], [2.96, 0.76, 16.18], [2.96, 4.38, 16.18], [1.16, 9.52, 17.57], [1.16, 5.89, 17.57], [1.84, 2.57, 17.83], [2.23, 7.7, 17.97], [2.83, 4.52, 18.2], [2.83, 0.62, 18.2], [3.66, 9.05, 18.52], [3.66, 6.36, 18.52], [4.56, 1.22, 18.86], [4.56, 3.91, 18.86], [5.39, 5.75, 19.17], [5.39, 9.66, 19.17], [0.52, 2.57, 19.4], [0.91, 7.7, 19.55], [1.59, 0.76, 19.8], [1.59, 4.38, 19.8], [5.26, 9.52, 21.19], [5.26, 5.89, 21.19], [0.47, 2.57, 21.45], [0.86, 7.7, 21.6], [1.46, 4.52, 21.83], [1.46, 0.62, 21.83], [2.29, 9.05, 22.14], [2.29, 6.36, 22.14], [3.19, 1.22, 22.48], [3.19, 3.91, 22.48], [4.02, 5.75, 22.79], [4.02, 9.66, 22.79], [4.63, 2.57, 23.02], [5.01, 7.7, 23.17], [0.22, 0.76, 23.43], [0.22, 4.38, 23.43], [3.89, 9.52, 24.82], [3.89, 5.89, 24.82], [4.58, 2.57, 25.08], [4.96, 7.7, 25.22], [0.09, 4.52, 25.45], [0.09, 0.62, 25.45], [0.92, 9.05, 25.76], [0.92, 6.36, 25.76], [1.82, 1.22, 26.09], [1.83, 3.92, 26.06], [2.65, 5.76, 26.4], [2.64, 9.66, 26.4], [3.26, 2.59, 26.64], [3.64, 7.68, 26.78], [4.34, 0.79, 27.07], [4.35, 4.36, 27.08], [2.48, 9.48, 28.4], [2.46, 5.87, 28.43], [3.08, 2.63, 28.68], [3.62, 7.69, 28.82], [4.16, 4.51, 29.12], [4.2, 0.52, 29.04], [5.06, 9.02, 29.22], [5.03, 6.32, 29.28], [0.29, 1.15, 30.05], [0.3, 3.88, 30.03], [1.32, 5.81, 30.04], [1.35, 9.54, 30.09], [1.84, 2.52, 30.23], [2.21, 7.67, 30.38], [2.81, 0.69, 30.47], [2.84, 4.49, 30.71], [0.13, 8.52, 43.69], [4.24, 9.8, 41.85], [2.87, 0.82, 39.95], [4.23, 9.8, 38.03], [2.86, 0.81, 36.09], [4.23, 9.78, 34.2], [2.92, 0.77, 32.4], [0.13, 5.95, 43.69], [4.24, 7.23, 41.85], [2.87, 8.52, 39.95], [4.23, 7.24, 38.03], [2.85, 8.53, 36.12], [4.16, 7.23, 34.26], [2.76, 8.43, 32.23], [0.13, 3.38, 43.69], [4.24, 4.67, 41.85], [2.87, 5.95, 39.95], [4.23, 4.67, 38.03], [2.85, 5.95, 36.14], [4.26, 4.67, 34.3], [2.94, 5.9, 32.33], [0.13, 0.81, 43.69], [4.24, 2.1, 41.85], [2.87, 3.38, 39.95], [4.23, 2.1, 38.03], [2.87, 3.37, 36.12], [4.28, 2.1, 34.2], [2.94, 3.33, 32.37], [2.87, 8.52, 43.69], [1.5, 9.8, 41.85], [0.13, 0.82, 39.95], [1.5, 9.8, 38.03], [0.14, 0.81, 36.13], [1.45, 9.81, 34.18], [0.16, 0.85, 32.16], [2.87, 5.95, 43.69], [1.5, 7.23, 41.85], [0.13, 8.52, 39.95], [1.5, 7.24, 38.03], [0.12, 8.53, 36.13], [1.48, 7.25, 34.23], [0.05, 8.52, 32.36], [2.87, 3.38, 43.69], [1.5, 4.67, 41.85], [0.13, 5.95, 39.95], [1.5, 4.67, 38.03], [0.14, 5.96, 36.14], [1.49, 4.66, 34.24], [0.14, 5.99, 32.47], [2.87, 0.81, 43.69], [1.5, 2.1, 41.85], [0.13, 3.38, 39.95], [1.5, 2.1, 38.03], [0.14, 3.38, 36.12], [1.48, 2.1, 34.19], [0.13, 3.47, 32.22]], "relaxed_positions_A": [[0.02, 9.51, 6.71], [0.02, 5.9, 6.71], [0.72, 2.57, 7.01], [0.86, 7.7, 7.24], [1.36, 4.5, 7.43], [1.37, 0.64, 7.43], [2.43, 9.01, 7.55], [2.42, 6.4, 7.55], [3.3, 1.21, 7.91], [3.3, 3.93, 7.91], [4.07, 5.76, 8.19], [4.07, 9.65, 8.19], [4.64, 2.57, 8.46], [5.16, 7.7, 8.74], [0.37, 0.75, 9.0], [0.37, 4.38, 9.0], [3.91, 9.51, 10.3], [3.91, 5.9, 10.3], [4.57, 2.57, 10.56], [4.96, 7.7, 10.76], [0.09, 4.53, 10.99], [0.09, 0.61, 10.99], [0.92, 9.05, 11.34], [0.92, 6.36, 11.34], [1.83, 1.22, 11.61], [1.83, 3.91, 11.61], [2.66, 5.75, 11.92], [2.66, 9.66, 11.92], [3.27, 2.57, 12.15], [3.65, 7.7, 12.3], [4.33, 0.76, 12.56], [4.33, 4.38, 12.56], [2.53, 9.52, 13.95], [2.53, 5.89, 13.95], [3.21, 2.57, 14.2], [3.6, 7.7, 14.35], [4.2, 4.52, 14.58], [4.2, 0.62, 14.58], [5.03, 9.05, 14.89], [5.03, 6.36, 14.89], [0.46, 1.22, 15.23], [0.46, 3.91, 15.23], [1.29, 5.75, 15.55], [1.29, 9.66, 15.55], [1.89, 2.57, 15.78], [2.28, 7.7, 15.92], [2.96, 0.76, 16.18], [2.96, 4.38, 16.18], [1.16, 9.52, 17.57], [1.16, 5.89, 17.57], [1.84, 2.57, 17.83], [2.23, 7.7, 17.97], [2.83, 4.52, 18.2], [2.83, 0.62, 18.2], [3.66, 9.05, 18.52], [3.66, 6.36, 18.52], [4.56, 1.22, 18.86], [4.56, 3.91, 18.86], [5.39, 5.75, 19.17], [5.39, 9.66, 19.17], [0.52, 2.57, 19.4], [0.91, 7.7, 19.55], [1.59, 0.76, 19.8], [1.59, 4.38, 19.8], [5.26, 9.52, 21.19], [5.26, 5.89, 21.19], [0.47, 2.57, 21.45], [0.86, 7.7, 21.6], [1.46, 4.52, 21.83], [1.46, 0.62, 21.83], [2.29, 9.05, 22.14], [2.29, 6.36, 22.14], [3.19, 1.22, 22.48], [3.19, 3.91, 22.48], [4.02, 5.75, 22.79], [4.02, 9.66, 22.79], [4.63, 2.57, 23.02], [5.01, 7.7, 23.17], [0.22, 0.76, 23.43], [0.22, 4.38, 23.43], [3.89, 9.52, 24.82], [3.89, 5.89, 24.82], [4.58, 2.57, 25.08], [4.96, 7.7, 25.22], [0.09, 4.52, 25.45], [0.09, 0.62, 25.45], [0.92, 9.05, 25.76], [0.92, 6.36, 25.76], [1.82, 1.22, 26.11], [1.83, 3.91, 26.08], [2.65, 5.75, 26.4], [2.64, 9.66, 26.42], [3.26, 2.59, 26.65], [3.62, 7.68, 26.77], [4.33, 0.78, 27.06], [4.34, 4.38, 27.08], [2.49, 9.48, 28.41], [2.48, 5.87, 28.43], [3.12, 2.63, 28.68], [3.64, 7.71, 28.81], [4.19, 4.51, 29.13], [4.23, 0.55, 29.06], [5.08, 9.03, 29.24], [5.04, 6.33, 29.29], [0.32, 1.18, 30.05], [0.33, 3.88, 30.02], [1.34, 5.83, 30.03], [1.35, 9.53, 30.12], [1.87, 2.51, 30.24], [2.3, 7.67, 30.4], [2.83, 0.68, 30.46], [2.88, 4.52, 30.72], [0.17, 8.52, 43.72], [4.28, 9.8, 41.87], [2.91, 0.82, 39.97], [4.27, 9.81, 38.06], [2.91, 0.82, 36.11], [4.29, 9.8, 34.2], [2.94, 0.79, 32.4], [0.17, 5.95, 43.72], [4.28, 7.24, 41.87], [2.91, 8.52, 39.97], [4.27, 7.24, 38.06], [2.9, 8.54, 36.14], [4.22, 7.23, 34.28], [2.85, 8.45, 32.27], [0.17, 3.38, 43.72], [4.28, 4.67, 41.87], [2.91, 5.95, 39.97], [4.27, 4.67, 38.06], [2.9, 5.95, 36.16], [4.29, 4.67, 34.31], [2.92, 5.91, 32.35], [0.17, 0.82, 43.72], [4.28, 2.1, 41.87], [2.91, 3.39, 39.97], [4.27, 2.1, 38.06], [2.9, 3.37, 36.14], [4.32, 2.12, 34.2], [2.96, 3.34, 32.38], [2.91, 8.52, 43.72], [1.54, 9.8, 41.87], [0.17, 0.82, 39.97], [1.54, 9.81, 38.06], [0.17, 0.82, 36.15], [1.53, 9.81, 34.21], [0.15, 0.83, 32.18], [2.91, 5.95, 43.72], [1.54, 7.24, 41.87], [0.17, 8.52, 39.97], [1.54, 7.24, 38.06], [0.17, 8.53, 36.15], [1.53, 7.24, 34.25], [0.15, 8.51, 32.39], [2.91, 3.38, 43.72], [1.54, 4.67, 41.87], [0.17, 5.95, 39.97], [1.54, 4.67, 38.06], [0.18, 5.96, 36.16], [1.53, 4.66, 34.26], [0.18, 5.99, 32.47], [2.91, 0.82, 43.72], [1.54, 2.1, 41.87], [0.17, 3.39, 39.97], [1.54, 2.1, 38.06], [0.17, 3.38, 36.14], [1.52, 2.1, 34.21], [0.12, 3.47, 32.22]], "largest_force_eV_per_A": 0.029}, "run_times": ["structure search with the learned potential PET-MAD and D3 (168 atoms): 522 s on 16 vCPUs (AMD EPYC).", "r²SCAN+rVV10 potentials and edges of a bulk crystal in our DFT code (16 atoms): 6 s on 16 vCPUs (AMD EPYC).", "HSE06 band edges of a bulk crystal in our DFT code (16 atoms): 13 s on 16 vCPUs (AMD EPYC).", "r²SCAN+rVV10 relaxation of a slab in our DFT code, 3 runs (56 to 168 atoms): 61 to 849 s each on 16 vCPUs (AMD EPYC, Intel Xeon).", "r²SCAN+rVV10 single point of a slab in our DFT code (168 atoms): 369 s on 60 vCPUs (Intel Xeon).", "r²SCAN+rVV10 single point of a slab in our DFT code, 2 runs (56 to 112 atoms): 74 to 108 s each on 16 vCPUs (AMD EPYC)."]}